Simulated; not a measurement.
{"formula": "CmCO", "space_group": "C2/m", "property": "orbital make-up of the electronic states", "method": {"name": "r²SCAN, with Löwdin's projections of the states", "program": "our DFT code", "known_error": "In our tests on 61 crystals, our DFT code and VASP agreed within 0.05 eV on a centre and 1 point on a share nine times in ten, but another choice of orbitals often changes a share by 10 to 60% of itself, and typically moves a centre by 0.1 eV, or by 0.3 for an early metal's d and 0.7 for a metal's p."}, "notes": ["Our DFT code projects the states on free atoms' orbitals, made orthogonal by Löwdin's method, and our own script averages over energy, so counts and shares are approximate.", "A shell's centre is the mean energy of the middle 80% of its filled states, over all its element's atoms, and its marks are the means around their 10% and 90% points. Its count includes its share of the bonds, so a formally empty shell has one too.", "What a shell has below the lowest energy that is counted, as in the 2s bands of N, O and F, is left out, so its count can be short.", "Energies are from the valence-band top, and states are counted down to −12 eV. A shell may have gaps between its marks, so its centre is a mean and needn't be a level. Weight in a distant band can pull a mark far out, and the centre too.", "In reality the 5f states of Cm are much changed by spin–orbit coupling and by correlation, which are left out, so their figures are only a rough guide.", "The shares of the highest filled and the lowest empty state are means over any states that are degenerate with them. Those within 0.3 eV can differ, since a flatter band nearby can outweigh that state.", "The rest of the states lies in shells that aren't named, such as most elements' outer s, or in no orbital, as between the atoms. Most metals' empty p shells aren't projected on, so their neighbours' counts and shares take in part of that weight.", "The d shell of Cm is wide enough to take in part of the neighbours' states, so its weight in the filled states can be too high.", "The remaining notes are on the crystal's structure and ground state.", "Nearly all the compounds of Cm from which the hull is built are copies of like elements' compounds, so a missing competing phase is likelier than usual.", "The gap in r²SCAN is typically 20 to 30% too narrow, by our tests.", "With spin–orbit coupling a gap in r²SCAN is usually too narrow, so it needn't be nearer the real one than the gap without.", "r²SCAN can choose the wrong magnetic order, or give one to a crystal that really has none."], "values": {"filled_shells": {"Cm 6d": {"electrons_per_atom": 1.3, "centre_eV": -3.08, "lower_mark_eV": -4.7, "upper_mark_eV": -1.1}, "Cm 5f": {"electrons_per_atom": 7.1, "centre_eV": -1.2, "lower_mark_eV": -2.5, "upper_mark_eV": -0.6}, "C 2p": {"electrons_per_atom": 2.8, "centre_eV": -2.42, "lower_mark_eV": -4.6, "upper_mark_eV": -0.8}, "O 2p": {"electrons_per_atom": 4.8, "centre_eV": -2.81, "lower_mark_eV": -3.9, "upper_mark_eV": -0.8}}, "shares_within_0.3_eV_of_the_valence_band_top_percent": {"Cm 5f": 50, "C 2p": 20, "O 2p": 17, "Cm 6d": 5, "the rest": 8}, "shares_within_0.3_eV_of_the_conduction_band_bottom_percent": {"C 2p": 31, "Cm 5f": 29, "Cm 6d": 27, "O 2p": 4, "the rest": 9}, "shares_of_the_highest_filled_state_percent": {"Cm 5f": 47, "C 2p": 22, "O 2p": 16, "Cm 6d": 6, "the rest": 8}, "shares_of_the_lowest_empty_state_percent": {"C 2p": 30, "Cm 5f": 30, "Cm 6d": 25, "O 2p": 5, "the rest": 11}}, "structure": {"cell": {"a": 6.885, "b": 3.825, "c": 7.065, "beta": 96.57}, "sites": [["Cm", "4i", 0.1873, 0, 0.2114], ["C", "4i", 0.4493, 0, 0.568], ["O", "4i", 0.1482, 0, 0.8777]], "relaxed_in": "r²SCAN", "starting_structure": "a guess, made by putting other elements into another crystal's structure, with its cell estimated from like compounds, by learned potentials and a fit to DFT's volumes"}, "ground_state": {"method": "r²SCAN", "program": "our DFT code", "energy_above_hull_meV_per_atom": 45, "magnetic_order": "antiferromagnetic"}, "run_times": {"this_property": ["Our DFT code, r²SCAN single point with density of states (12 atoms, 112 k-points, 960-point k-mesh for the density of states, spin-polarised): 53 s on 16 vCPUs (Intel Xeon)."]}}